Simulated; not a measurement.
{"series": "Ordered monolayers: R = butyl; R–OH → RO* + ½ H₂", "what_changes": "the face", "about": "These values are gathered from the members' own records, and the series may have further members that aren't given here. A pair of members is compared in the methods that have both. The methods disagree on it if two put it in opposite orders, each by more than any stated margin, and it's otherwise too close to tell if one is within that margin. Signs are counted likewise. A percentage is null where the mean size is within the margin. Agreement between methods doesn't show that they're right.", "quantities": [{"quantity": "the energy of the equation, per molecule, in eV"}, {"quantity": "the change of work function, in eV", "members": [{"member": "bare Ag(111)", "note": "At 4.63 molecules per nm².", "rev-vdW-DF2": -0.9, "r²SCAN+rVV10": -0.81, "optB88-vdW": -0.83, "BEEF-vdW": -0.69}, {"member": "bare Al(111)", "note": "At 4.84 molecules per nm². This slab is thin: in single points with six more planes, three layers bound 0.05 to 0.14 eV (3 to 4%) more weakly, and their changes of work function were up to 0.1 eV (8%) more negative.", "rev-vdW-DF2": -1.65, "r²SCAN+rVV10": -1.73, "optB88-vdW": -1.62, "BEEF-vdW": -1.6}, {"member": "bare Au(111)", "note": "At 4.58 molecules per nm².", "rev-vdW-DF2": -0.92, "r²SCAN+rVV10": -0.78, "optB88-vdW": -0.87, "BEEF-vdW": -0.69}, {"member": "bare Co(0001)", "note": "At 4.76 molecules per nm².", "rev-vdW-DF2": -2.09, "r²SCAN+rVV10": -2.13, "optB88-vdW": -2.06, "BEEF-vdW": -1.92}, {"member": "bare Cu(100)", "note": "At 4.51 molecules per nm².", "rev-vdW-DF2": -1.17, "r²SCAN+rVV10": -1.17, "optB88-vdW": -1.14, "BEEF-vdW": -1.0}, {"member": "bare Cu(111)", "note": "At 4.55 molecules per nm².", "rev-vdW-DF2": -1.65, "r²SCAN+rVV10": -1.69, "optB88-vdW": -1.6, "BEEF-vdW": -1.5}, {"member": "bare Ir(111)", "note": "At 4.49 molecules per nm². ", "rev-vdW-DF2": -1.27, "r²SCAN+rVV10": -1.22, "optB88-vdW": -1.2, "BEEF-vdW": -1.07}, {"member": "bare Mo(110)", "note": "At 4.77 molecules per nm².", "rev-vdW-DF2": -2.12, "r²SCAN+rVV10": -2.19, "optB88-vdW": -2.09, "BEEF-vdW": -2.01}, {"member": "bare Ni(111)", "note": "At 4.81 molecules per nm².", "rev-vdW-DF2": -2.22, "r²SCAN+rVV10": -1.92, "optB88-vdW": -2.18, "BEEF-vdW": -2.05}, {"member": "bare Pt(111)", "note": "At 5.00 molecules per nm².", "rev-vdW-DF2": -1.31, "r²SCAN+rVV10": -1.23, "optB88-vdW": -1.26, "BEEF-vdW": -1.08}, {"member": "bare Rh(111)", "note": "At 4.60 molecules per nm²."}, {"member": "bare Ru(0001)", "note": "At 4.54 molecules per nm².", "BEEF-vdW": -1.6}, {"member": "bare TiN(100)", "note": "At 4.48 molecules per nm².", "rev-vdW-DF2": 0.27, "r²SCAN+rVV10": 0.47, "optB88-vdW": 0.31, "BEEF-vdW": 0.41}, {"member": "bare W(110)", "note": "At 4.72 molecules per nm².", "rev-vdW-DF2": -2.47, "r²SCAN+rVV10": -2.58, "optB88-vdW": -2.44, "BEEF-vdW": -2.41}]}]}